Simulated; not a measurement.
{"property": "how strain changes a point defect's energies", "host": "monoclinic HfO2", "formula": "HfO2", "defect": "S on a site of O paired with S on a site of O", "symbol": "S_O–S_O", "method": "Plane-wave PAW DFT, in a supercell of 144 sites with one k-point away from Γ, Gaussian smearing of 0.01 eV and no symmetry, at 0 K and without vibrations, dispersion or spin–orbit coupling. Each charge starts from its own lowest site, structure and spin, which a search of many sites, rebonded shapes and random moves had found in r²SCAN and HSE06, without strain and with an older build. HSE06 relaxed the atoms to 0.005 eV/Å without strain, and to 0.01 at each strain of the series. DD-r²SCAN and r²SCAN each moved the atoms again, without strain. Each method has its own lattice and elastic constants, and its cutoff's middle is 510 eV in HSE06, 570 eV in DD-r²SCAN and 570 eV in r²SCAN. DD-r²SCAN is a dielectric-dependent global hybrid on r²SCAN, whose 22.0% of exact exchange is the inverse of r²SCAN's optical permittivity. Each relaxed cell was searched for lower electronic states, with an open shell's net spin held. A strained one starts from the unstrained structure and magnetic order, so another form may come lower under strain. Dipoles come from the stress less the perfect supercell's, averaged over the defect's own symmetry. Charged formation energies have Kumagai and Oba's correction, with r²SCAN's static permittivity and its slope in the strain. Their dipoles take the band edge's own slope, in place of the program's estimated offset.", "known_error": "Against measurements, and as a share of their mean size, HSE06 missed the volumes of 12 dopants in Si, Ge, GaAs and diamond by 20% on average, the pressure shifts of 16 levels in Si, Ge, GaAs and InP by 19%, and the traceless dipoles of 6 defects in Si and diamond by 26%, with every clear sign right. Most of those levels' shifts are largely the band's own. No other host was checked, and so no oxide or nitride.", "definitions": "Strain and stress are positive in tension. The conventional cell's a lies along x and its b in the plane of x and y, and tensors are listed as xx, yy, zz, yz, xz and xy. The elastic dipole is minus the formation energy's slope in the strain, with the atoms' chemical potentials fixed. The relaxation volume is that energy's slope in the pressure, where 1 Å³ is 6.24 meV/GPa. It's the crystal's change of volume at a fixed number of sites. An atom's listed neighbours are only its nearest, and may leave out bonds that are over about a tenth longer. A charged defect's values depend on where its electrons go, and have the Fermi level tied to the valence band's top unless they name the conduction band. Where a strain splits either edge, dipoles and slopes take its mean, while the series takes the highest valence state and the lowest conduction one. Under biaxial strain the crystal is a film on the named plane with a free face, and under uniaxial stress a bar along the named direction with free sides, both by linear elasticity. The values hold only for the printed form and its copies under the host's symmetry. Any form on an unlike site or along an unlike bond wasn't strained, though it can lie close in energy and have slopes of the other sign.", "notes": ["By the search it can also take the charge +4, +6 and +8, at which it wasn't strained.", "All the methods share a supercell and k-point that needn't have the host's symmetry. Where an unpaired electron has nearly equal orbitals to choose from, that can pick one or turn the dipole."], "host_crystal": {"space_group": "P2_1/c", "a_b_c_Å": {"HSE06": [5.127, 5.174, 5.302], "DD-r²SCAN": [5.102, 5.164, 5.274], "r²SCAN": [5.113, 5.182, 5.295]}, "β_in_HSE06_degrees": 99.6, "volume_per_atom_Å3": {"HSE06": 11.56, "DD-r²SCAN": 11.42, "r²SCAN": 11.53}, "bulk_modulus_GPa": {"HSE06": 209, "DD-r²SCAN": 202, "r²SCAN": 195}, "elastic_constants_in_HSE06_GPa": {"C11": 358, "C12": 180, "C13": 107, "C15": 45, "C22": 421, "C23": 174, "C25": -9, "C33": 305, "C35": 2, "C44": 97, "C46": -11, "C55": 101, "C66": 141}, "band_gap_eV": {"HSE06": 5.72, "DD-r²SCAN": 6.59, "r²SCAN": 4.59}, "gap_under_pressure_meV_per_GPa": {"HSE06": 0.4, "DD-r²SCAN": 7.8, "r²SCAN": 5.4}, "dipole_to_add_per_unit_charge_for_the_conduction_band_in_HSE06_eV": [0.9, 1.7, -2.1, 0.0, -2.7, 0.0]}, "states": [{"charge": 2, "net_spin_μB": 0, "structure_in_HSE06": {"point_group_within_0.1_Å": "1", "in_words": "One S lies between the sites, with 1 S at 2.06 Å, 1 Hf at 2.42 Å, 2 Hf at 2.77 to 2.83 Å and 1 Hf at 3.03 Å. One S has 1 S at 2.06 Å and 3 Hf at 2.42 to 2.63 Å, and lies 0.60 Å from a site of O, which in the perfect crystal has 3 neighbours at a mean 2.08 Å. A site of O, which in the perfect crystal has 3 neighbours at a mean 2.08 Å, is empty, with 2 Hf at 2.20 to 2.26 Å and 1 Hf at 2.50 Å from its middle. The host's other largest moves are Hf by 0.61 Å, O by 0.40 Å and Hf by 0.37 Å.", "nearest_atoms_Å": ["S 0.47 -1.57 0.05", "S -0.24 0.34 0.30", "Hf -0.87 0.50 -2.39", "Hf -1.50 2.88 0.39", "Hf 2.12 0.27 -0.23", "Hf -1.70 -2.63 0.29", "O 1.03 -0.26 -2.19", "Hf 1.10 -2.08 2.55", "Hf -1.80 0.54 2.89"]}, "Bader_charges_and_volumes_in_HSE06": "S -0.67 e and 18.7 Å³; S -0.56 e and 16.8 Å³; the perfect host's Hf +2.77 e and 9.8 Å³; the perfect host's O -1.39 e and 12.5 Å³", "elastic_dipole_eV": {"HSE06": [15.0, 30.7, 5.6, -3.1, 2.9, 6.8], "DD-r²SCAN": [13.5, 31.0, 2.7, -3.1, 3.9, 7.0], "r²SCAN": [14.0, 29.9, 3.4, -2.9, 3.6, 6.6]}, "relaxation_volume_Å3": {"HSE06": 9.2, "DD-r²SCAN": 6.1, "r²SCAN": 7.2}, "relaxation_volume_with_the_Fermi_level_at_the_conduction_band_Å3": {"HSE06": 9.3, "DD-r²SCAN": 8.6, "r²SCAN": 8.9}, "slopes_of_the_formation_energy": {"meV_per_%_of_biaxial_strain": {"(0 0 1)": {"HSE06": -396, "DD-r²SCAN": -409, "r²SCAN": -394}}, "meV_per_%_of_strain_under_uniaxial_stress": {"[1 0 0]": {"HSE06": -11, "DD-r²SCAN": 12, "r²SCAN": -1}}}}, {"charge": 0, "net_spin_μB": 0, "structure_in_HSE06": {"point_group_within_0.1_Å": "1", "in_words": "One S has 3 Hf at 2.43 to 2.57 Å, 7 O at 2.63 to 2.92 Å, 1 Hf at 2.90 Å and 1 Hf at 3.10 Å, and lies 0.95 Å from a site of O, which in the perfect crystal has 3 neighbours at a mean 2.08 Å. One S has 3 Hf at 2.40 to 2.55 Å, 3 O at 2.72 to 2.83 Å and 1 Hf at 3.08 Å, and lies 0.75 Å from a site of O, which in the perfect crystal has 3 neighbours at a mean 2.08 Å. The host's other largest moves are Hf by 0.40 Å, O by 0.40 Å, O by 0.40 Å and O by 0.35 Å.", "nearest_atoms_Å": ["S 0.58 1.34 -0.12", "S -0.56 -1.34 0.07", "Hf 1.75 -0.79 -0.23", "Hf -1.67 -3.47 0.33", "Hf -1.74 1.98 0.20", "Hf -1.05 -1.09 -2.41", "Hf 0.94 1.51 2.43", "O -0.60 3.68 -0.37", "O 2.10 3.11 1.30", "O -2.64 -2.29 -1.39", "O 2.56 0.31 1.46", "O 0.83 -0.31 -2.28", "O -0.95 -2.86 2.34", "O 2.51 2.98 -1.39", "O -2.27 0.50 -1.23", "Hf 1.78 1.44 -2.75", "O 3.13 0.44 -1.22", "O -0.85 2.49 2.12", "Hf -1.95 -1.15 2.81", "Hf 3.60 1.93 0.26"]}, "Bader_charges_and_volumes_in_HSE06": "S -1.16 e and 18.8 Å³; S -1.18 e and 20.6 Å³", "elastic_dipole_eV": {"HSE06": [18.9, 32.6, -1.1, -0.4, 5.9, -0.3], "DD-r²SCAN": [19.5, 33.2, -1.3, -0.5, 6.3, -0.2], "r²SCAN": [18.9, 32.6, -0.5, -0.4, 6.0, -0.1]}, "relaxation_volume_Å3": {"HSE06": 7.7, "DD-r²SCAN": 6.1, "r²SCAN": 6.9}, "slopes_of_the_formation_energy": {"meV_per_%_of_biaxial_strain": {"(0 0 1)": {"HSE06": -504, "DD-r²SCAN": -520, "r²SCAN": -501}}, "meV_per_%_of_strain_under_uniaxial_stress": {"[1 0 0]": {"HSE06": -37, "DD-r²SCAN": -29, "r²SCAN": -30}}}}, {"charge": -1, "net_spin_μB": 1, "structure_in_HSE06": {"point_group_within_0.04_Å": "1", "in_words": "One S has 3 Hf at 2.43 to 2.58 Å, 6 O at 2.65 to 2.93 Å, 1 Hf at 2.89 Å and 1 Hf at 3.08 Å, and lies 0.94 Å from a site of O, which in the perfect crystal has 3 neighbours at a mean 2.08 Å. One S has 3 Hf at 2.40 to 2.54 Å, 3 O at 2.72 to 2.84 Å and 1 Hf at 3.09 Å, and lies 0.74 Å from a site of O, which in the perfect crystal has 3 neighbours at a mean 2.08 Å. The host's other largest moves are Hf by 0.44 Å, O by 0.41 Å, O by 0.40 Å and O by 0.38 Å. The largest moments, in μB, are 0.30 on Hf.", "nearest_atoms_Å": ["S 0.59 1.34 -0.11", "S -0.56 -1.34 0.07", "Hf -1.68 -3.45 0.34", "Hf 1.78 -0.80 -0.18", "Hf -1.73 1.99 0.20", "Hf -1.05 -1.07 -2.41", "Hf 0.93 1.52 2.44", "O -0.60 3.69 -0.37", "O 2.52 0.36 1.51", "O 2.09 3.13 1.31", "O -2.66 -2.28 -1.39", "O 0.82 -0.30 -2.30", "O 2.50 2.99 -1.39", "O -0.98 -2.86 2.36", "O -2.28 0.52 -1.23", "Hf 1.78 1.44 -2.74", "O 3.15 0.44 -1.22", "Hf -1.96 -1.14 2.82", "Hf 3.59 1.93 0.26"]}, "Bader_charges_and_volumes_in_HSE06": "S -1.17 e and 18.9 Å³; S -1.19 e and 20.6 Å³", "elastic_dipole_eV": {"HSE06": [25.0, 31.9, 1.8, -1.4, 2.8, 2.1], "DD-r²SCAN": [26.6, 32.4, 3.7, -1.6, 2.8, 2.5], "r²SCAN": [25.3, 31.9, 3.4, -1.4, 2.8, 2.1]}, "relaxation_volume_Å3": {"HSE06": 11.0, "DD-r²SCAN": 11.2, "r²SCAN": 11.3}, "relaxation_volume_with_the_Fermi_level_at_the_conduction_band_Å3": {"HSE06": 11.0, "DD-r²SCAN": 9.9, "r²SCAN": 10.4}, "slopes_of_the_formation_energy": {"meV_per_%_of_biaxial_strain": {"(0 0 1)": {"HSE06": -543, "DD-r²SCAN": -548, "r²SCAN": -531}}, "meV_per_%_of_strain_under_uniaxial_stress": {"[1 0 0]": {"HSE06": -111, "DD-r²SCAN": -118, "r²SCAN": -110}}}}], "levels": [{"transition": "(+2/0)", "above_the_valence_band_eV": {"HSE06": 2.48, "DD-r²SCAN": 2.88, "r²SCAN": 1.72}, "growth_of_its_distance_from_the_valence_band_meV_per_GPa": {"HSE06": -5, "DD-r²SCAN": 0, "r²SCAN": -1}, "growth_of_its_distance_from_the_conduction_band_meV_per_GPa": {"HSE06": 5, "DD-r²SCAN": 8, "r²SCAN": 6}}, {"transition": "(0/-1)", "notes": ["In r²SCAN it lies outside the gap."], "above_the_valence_band_eV": {"HSE06": 5.48, "DD-r²SCAN": 6.04, "r²SCAN": 4.65}, "growth_of_its_distance_from_the_valence_band_meV_per_GPa": {"HSE06": 21, "DD-r²SCAN": 32, "r²SCAN": 28}, "growth_of_its_distance_from_the_conduction_band_meV_per_GPa": {"HSE06": -20, "DD-r²SCAN": -24, "r²SCAN": -22}}], "agreement_of_the_methods": "Each of the defect's volumes and slopes has 3 methods. Of the 15 that aren't close to zero, they differ on the sign of 1 (the uniaxial slope for the charge +2 on [1 0 0]), and their range is a median 17% of the largest size. They agree on the order of the charges' volumes.", "series_in_HSE06": {"hydrostatic_pressure": {"volume_change_%": [-1.5, 0.0, 1.5], "pressure_GPa": [3.05, 0.0, -3.16], "band_gap_eV": [5.732, 5.718, 5.723], "charge_+2": {"change_in_formation_energy_meV": [147, 0, -210], "the_same_at_the_conduction_band_meV": [174, 0, -201], "mean_distance_from_S_to_its_1_nearest_S_Å": [2.058, 2.058, 2.056]}, "charge_0": {"change_in_formation_energy_meV": [142, 0, -168], "mean_distance_from_S_to_its_3_nearest_Hf_Å": [2.465, 2.466, 2.466]}, "charge_-1": {"change_in_formation_energy_meV": [217, 0, -219], "mean_distance_from_S_to_its_3_nearest_Hf_Å": [2.468, 2.47, 2.469]}, "(+2/0)_above_the_valence_band_eV": [2.473, 2.475, 2.497], "(0/-1)_above_the_valence_band_eV": [5.559, 5.485, 5.434]}, "biaxial_strain_on_(0 0 1)": {"strain_%": [-2.0, -1.0, 0.0, 1.0, 2.0], "stress_GPa": [-8.91, -4.41, 0.0, 4.24, 8.28], "volume_change_per_unit_strain": 1.08, "band_gap_eV": [5.882, 5.782, 5.718, 5.67, 5.63], "rise_of_the_valence_top_beyond_its_mean_slope_meV": [-37, -8, 0, -7, -28], "charge_+2": {"change_in_formation_energy_meV": [748, 383, 0, -401, -823], "the_same_at_the_conduction_band_meV": [1075, 510, 0, -498, -999], "mean_distance_from_S_to_its_1_nearest_S_Å": [2.043, 2.051, 2.058, 2.063, 2.068]}, "charge_0": {"change_in_formation_energy_meV": [1051, 513, 0, -496, -977], "mean_distance_from_S_to_its_3_nearest_Hf_Å": [2.462, 2.463, 2.466, 2.472, 2.478]}, "charge_-1": {"change_in_formation_energy_meV": [1140, 553, 0, -532, -1044], "mean_distance_from_S_to_its_3_nearest_Hf_Å": [2.465, 2.466, 2.47, 2.476, 2.483]}, "(+2/0)_above_the_valence_band_eV": [2.627, 2.54, 2.475, 2.428, 2.398], "(0/-1)_above_the_valence_band_eV": [5.573, 5.524, 5.485, 5.449, 5.419]}, "uniaxial_stress_along_[1 0 0]": {"strain_%": [-1.0, 0.0, 1.0], "stress_GPa": [-2.48, 0.0, 2.59], "volume_change_per_unit_strain": 0.49, "band_gap_eV": [5.737, 5.718, 5.7], "charge_+2": {"change_in_formation_energy_meV": [-2, 0, -24], "the_same_at_the_conduction_band_meV": [36, 0, -60], "mean_distance_from_S_to_its_1_nearest_S_Å": [2.056, 2.058, 2.059]}, "charge_0": {"change_in_formation_energy_meV": [28, 0, -47], "mean_distance_from_S_to_its_3_nearest_Hf_Å": [2.465, 2.466, 2.47]}, "charge_-1": {"change_in_formation_energy_meV": [106, 0, -117], "mean_distance_from_S_to_its_3_nearest_Hf_Å": [2.467, 2.47, 2.473]}, "(+2/0)_above_the_valence_band_eV": [2.49, 2.475, 2.464], "(0/-1)_above_the_valence_band_eV": [5.562, 5.485, 5.415]}}, "run_times": ["HSE06 relaxation and search for lower states of the perfect supercell, in the DFT code (144 atoms): 42 s on one H200.", "HSE06 relaxation and search for lower states, in the DFT code, 3 runs (144 atoms): 49 to 56 s each on one H100.", "HSE06 relaxations and searches for lower states under strain of the perfect supercell, in the DFT code, 2 runs (144 atoms): 76 to 92 s each on one H200.", "HSE06 relaxations and searches for lower states under strain of the perfect supercell, in the DFT code (144 atoms): 138 s on one H100.", "HSE06 relaxations and searches for lower states under strain, in the DFT code, 3 runs (144 atoms): 282 to 320 s each on one H100.", "DD-r²SCAN relaxation and search for lower states of the perfect supercell, in the DFT code (144 atoms): 56 s on one H200.", "DD-r²SCAN relaxation and search for lower states, in the DFT code, 3 runs (144 atoms): 60 to 108 s each on one H100.", "r²SCAN relaxation and search for lower states of the perfect supercell, in the DFT code (144 atoms): 178 s on 16 vCPUs (AMD EPYC).", "r²SCAN relaxation and search for lower states, in the DFT code, 3 runs (144 atoms): 288 to 373 s each on 16 vCPUs (AMD EPYC 9755, Intel Xeon 6975P-C)."]}